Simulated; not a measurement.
{"formula": "AgSbF7", "space_group": "Pnma", "property": "altermagnetism and spin splitting", "method": {"name": "r²SCAN", "program": "dft", "known_error": "Its classing of a given order agreed with a second analysis for all 137 antiferromagnets in our tests, so it is as sure as the calculated order and structure."}, "notes": ["The values leave out spin–orbit coupling.", "The remaining notes are on the crystal's structure and ground state.", "r²SCAN can choose the wrong magnetic order, or give one to a crystal that really has none."], "caution": "The crystal's structure or ground state is in some doubt; see the notes after the results.", "structure": {"cell": {"a": 7.728, "b": 7.217, "c": 10.279}, "sites": [["Ag", "4c", 0.1342, 0.25, 0.2431], ["Sb", "4c", 0.2967, 0.25, 0.5575], ["F", "4c", 0.0185, 0.25, 0.024], ["F", "4c", 0.0805, 0.25, 0.6371], ["F", "4c", 0.387, 0.25, 0.193], ["F", "8d", 0.1228, 0.5613, 0.171], ["F", "8d", 0.2231, 0.0708, 0.4324]], "relaxed_in": "r²SCAN", "starting_structure": "a guess, made by putting other elements into another crystal's structure, and relaxing or resizing it with learned potentials"}, "values": {"is_altermagnet": false, "largest_spin_moment_within_a_sphere_μB": 0.46, "best_other_order_less_best_altermagnet_meV_per_magnetic_atom": -0.8}, "ground_state": {"method": "r²SCAN", "program": "dft", "energy_above_hull_meV_per_atom": 0, "magnetic_order": "antiferromagnetic"}, "notes_on_the_results": {"notes": ["In the calculated order, spins are opposed in all of the Ag–Ag pairs at 3.87 Å. The real crystal's pattern can be another.", "It isn't an altermagnet, since an inversion takes one spin's atoms to the other's, which makes the two spins' bands the same at every k-point. Of the orders that were searched, the best altermagnet lies 0.8 meV per Ag higher. That compares the best order of each sort on the structure and k-points of the search's rougher runs, and so leaves out what each gains by relaxing. The two oppose about the same shares of the near pairs of spins, so a list of orders by those shares may show them as one.", "The remaining notes are on the crystal's structure and ground state.", "Without a U, the gap in r²SCAN of a compound with moments on an open d shell can be several times too narrow."]}}